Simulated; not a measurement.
{"series": "W clusters on bare Ge(100), with buckled dimers (p(2×2))", "what_changes": "the number of atoms", "about": "These values are gathered from the members' own records, and the series may have further members that aren't given here. A pair of members is compared in the methods that have both. The methods disagree on it if two put it in opposite orders, each by more than any stated margin, and it's otherwise too close to tell if one is within that margin. Signs are counted likewise. A percentage is null where the mean size is within the margin. Agreement between methods doesn't show that they're right.", "quantities": [{"quantity": "energy per atom over the bulk metal, in eV", "methods_and_checks": ["Slab DFT in our DFT code, on the lowest flat and heaped clusters that a search with learned potentials and DFT found. Each semilocal method relaxed those, and any hybrid's or VASP's values are single points. A positive binding is a gain. One that breaks or much stretches a bond of the slab counts as reacted, and is used only where no other was found, or where most clusters react. A cluster is heaped if an atom sits on top of others, or stands over 1.2 Å above one and clearly further from the slab, so an upright one counts. Any other is called flat, and can be tilted, puckered or even three-dimensional. Either may be a saddle. This method missed our own marks against measurements. In r²SCAN+rVV10, dimers' binding on metals had a median error of 47% (0.09 eV; always guessing the measured median gives 34%), too strong in 6 of 14, with the right sign in 10 of 11 changes over 0.1 eV. Lone atoms' binding, nearly all on metals, had a median error of 26% (0.53 eV; always guessing the measured median gives 15%), too strong in 21 of 26, with the right sign in 48 of 62 changes over 0.1 eV. Whether the flat cluster of six is the lower gave the observed wetting in 50 of 59 pairs, and wrongly said 'wets' in 9 and 'does not wet' in 0, while guessing that metals alone are wetted gets 50. No nitride, silica or passivated face was among these. The search can miss a form's lowest cluster, and the slab, its mesh or a sheet's cell can be too small. A search of twice the effort from another seed, on 25 random pairs whose surface mostly stays intact, ended over 0.1 eV lower for 8 of 129 structures and as much higher for 1 (by at most 1.2 eV, or 11% of that one's binding against free atoms). It found 6 forms that the first hadn't, and missed 3. With a denser mesh (and a metal one layer thicker) or a wider sheet, the binding per atom of 12 clusters of four against free atoms moved by at most 0.09 eV (2%). Heaped less flat moved by at most 0.11 eV (10% of its mean size), but for one case whose new search missed the lowest heap, by 2.0 eV."], "members": [{"member": "2 atoms", "note": "The cluster that the energies use lies wholly beneath the slab's top layer, so they say nothing of how the metal binds to this surface or wets it. In PBEsol a structure is from another search. The surface reacts, and a lower structure may well have been missed.", "r²SCAN+rVV10": 1.67, "PBEsol": 1.42, "rev-vdW-DF2": 1.46}, {"member": "3 atoms", "note": "The cluster that the energies use lies wholly beneath the slab's top layer, so they say nothing of how the metal binds to this surface or wets it. In PBEsol a structure is from another search. The surface reacts, and a lower structure may well have been missed.", "r²SCAN+rVV10": 1.62, "PBEsol": 1.46, "rev-vdW-DF2": 1.46}], "agreement": {"margin": 0.04, "all methods": {"on_each_member's_sign": {"agree": 2, "disagree": 0}, "on_each_pair's_order": {"agree": 0, "disagree": 0, "too_close_to_tell": 1}}, "PBEsol against r²SCAN+rVV10": {"on_each_member's_sign": {"agree": 2, "disagree": 0}, "on_each_pair's_order": {"agree": 0, "disagree": 0, "too_close_to_tell": 1}, "mean_difference": -0.205, "mean_absolute_difference_as_percent_of_the_mean_size": 12.5, "mean_absolute_difference_in_changes_between_members_as_percent_of_their_mean_size": 180.0}, "rev-vdW-DF2 against r²SCAN+rVV10": {"on_each_member's_sign": {"agree": 2, "disagree": 0}, "on_each_pair's_order": {"agree": 0, "disagree": 0, "too_close_to_tell": 1}, "mean_difference": -0.185, "mean_absolute_difference_as_percent_of_the_mean_size": 11.2, "mean_absolute_difference_in_changes_between_members_as_percent_of_their_mean_size": 100.0}}}]}